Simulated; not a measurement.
{"formula": "V2CSe2", "space_group": "P-3m1", "property": "magnetic ordering temperature, exchange couplings and magnons", "method": {"name": "r²SCAN linear response, with a classical Monte Carlo", "program": "The DFT code and UppASD 6.0.2"}, "notes": ["The spins are turned slightly, with all the electrons free to relax, and the energy is mapped on E = −Σ J e·e over pairs of unit vectors, so a positive J favours parallel spins.", "The Curie–Weiss temperature is much rougher than an ordering temperature, and can have the wrong sign where couplings compete.", "A coupling's neighbours are the number of such pairs that an atom of its first site has, on average."], "caution": "Some of these results are doubtful; see the notes after them.", "structure": {"cell": {"a": 3.118, "c": 8.848}, "sites": [["V", "2d", "1/3", "2/3", 0.119], ["C", "1a", 0, 0, 0], ["Se", "2d", "1/3", "2/3", 0.6872]], "relaxed_in": "r²SCAN+rVV10", "starting_structure": "a guess, made by putting other elements into a known structure and scaling its cell"}, "values": {"neel_temperature_K": 36, "mean_field_temperature_K": 54, "curie_weiss_temperature_K": -74, "model_keeps_the_order": true, "magnon_bandwidth_meV": 274, "fastest_magnon_speed_km_per_s": 180, "slowest_magnon_speed_km_per_s": 37, "mean_spins_with_what_they_induce_μB": {"V": 0.13}, "chief_couplings": [{"pair": "V–V", "distance_Å": 2.77, "neighbours": 2, "spins": "parallel", "J_meV": -0.21}, {"pair": "V–V", "distance_Å": 2.77, "neighbours": 1, "spins": "opposed", "J_meV": -0.15}, {"pair": "V–V", "distance_Å": 3.12, "neighbours": 6, "spins": "67% opposed", "J_meV": -1.66}, {"pair": "V–V", "distance_Å": 4.17, "neighbours": 3, "spins": "opposed", "J_meV": -2.53}, {"pair": "V–V", "distance_Å": 5.21, "neighbours": 4, "spins": "half opposed", "J_meV": -0.08}, {"pair": "V–V", "distance_Å": 5.21, "neighbours": 2, "spins": "parallel", "J_meV": -0.04}, {"pair": "V–V", "distance_Å": 5.4, "neighbours": 6, "spins": "67% opposed", "J_meV": 0.14}, {"pair": "V–V", "distance_Å": 6.24, "neighbours": 6, "spins": "parallel", "J_meV": 0.17}, {"pair": "V–V", "distance_Å": 8.25, "neighbours": 12, "spins": "67% opposed", "J_meV": -0.06}, {"pair": "V–V", "distance_Å": 8.25, "neighbours": 6, "spins": "33% opposed", "J_meV": 0.01}, {"pair": "V–V", "distance_Å": 9.25, "neighbours": 1, "spins": "opposed", "J_meV": -0.3}, {"pair": "V–V", "distance_Å": 9.25, "neighbours": 2, "spins": "parallel", "J_meV": -0.22}]}, "ground_state": {"method": "r²SCAN+rVV10", "program": "dft", "energy_above_hull_meV_per_atom": 104, "magnetic_order": "antiferromagnetic", "kind_of_order_is_decided_in_this_method": false}, "notes_on_the_results": {"notes": ["The state that began with all its spins parallel has lost its moments, and lies 0.8 meV per spin above this order in r²SCAN+rVV10, which is far less than parallel spins do in the model. So its spins don't follow the model, and none of these values can be relied on.", "No d or f shell in it has a moment of over 0.25 μB, so the model takes the atoms with the largest moments for its spins. Such moments needn't act as rigid spins, so its temperatures may be far off.", "In this calculation it is a metal.", "All of one atom's couplings add up to: V +13.9 meV. In such a sum each counts as positive where it favours this order. The model fades them out between 12 and 24 Å, and each sum is of the faded ones, though the chief couplings are given whole. In the model, parallel spins lie 17 meV per spin above this order, with the structure held.", "In the model this order is stable against every small turn, so no spiral, canting or other order lies lower.", "In one direction its order has next to no stiffness, since its layers or chains are hardly coupled or since couplings cancel, and a lone layer or chain of such spins never quite orders. So the Monte Carlo's figure is only an estimate: the temperature at which the order spreads across the finite sample that was simulated, or across one of its layers. Whether and where the real crystal orders would depend on its anisotropy and on quantum fluctuations, which are left out. Couplings that oppose this order cancel 33% of those that favour it. The Monte Carlo's figure is sensitive to errors in that share.", "The magnons are from linear spin-wave theory without anisotropy. The higher magnons would be broadened by the electrons' spin flips. The model holds these small moments at a fixed size, so its magnons may be far off.", "The response is on a k-mesh of 576 points, with a smearing of 0.1 eV.", "Moments this small change their size as they turn, which the model leaves out, so the temperatures may be wrong by a factor of two or more.", "A metal's distant couplings converge slowly. In our test on 142 metals of up to 16 atoms, by the force theorem, a k-mesh 1.5 times as fine, with the couplings faded out by 36 Å, changed the mean-field temperature by a median 1%. It changed those stiffnesses and magnon speeds that we would give as values by a median 3%, and one in ten by over 14%, and it reversed the order's stability against small turns in 9 of the metals.", "The remaining notes are on the crystal's structure and ground state.", "The magnetic order is undecided, since the lowest states are too close to rank with confidence. DFT often gives a metal weak moments that the real one lacks, so this one's may not be real."]}, "run_times": {"this_property": ["r²SCAN single point (10 atoms, 120 k-points, spin-polarised, light settings): 8 s on 4 vCPUs (AMD EPYC).", "r²SCAN single point with exchange couplings (10 atoms, 576 k-points, spin-polarised): 15 min on 16 vCPUs (Intel Xeon).", "UppASD, classical Heisenberg Monte Carlo temperature scan with the model's ground state and spin waves (4 spins and 3,114 couplings per cell, supercells of some thousands of spins): 14 min on 2 vCPUs (AMD EPYC).", "Together these used 4.5 vCPU-hours."]}}